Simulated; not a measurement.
{"formula": "FrBr2", "space_group": "I4/mmm", "property": "phonon spectrum", "method": {"name": "harmonic phonons by finite displacements in r²SCAN+rVV10", "program": "The DFT code for the forces and phonopy 4.13 for the interpolation, with our own scripts for the force constants and sums", "known_error": "In our tests of r²SCAN on insulators without moments, the highest optical frequency at Γ, without any longitudinal shift, was typically 1.3% from the measured one (91 crystals) and the entropy at 298 K 1.2% (62), with nine in ten within about 6 and 4%, but one soft polar mode was 30% too low."}, "notes": ["The force constants are from frozen waves at 4 distinct wavevectors, on a superlattice that is at least 9 Å across.", "The LO–TO splitting is from Born charges and ε∞ found by perturbation theory with r²SCAN.", "On a superlattice under 10 Å across the displacements may be off by 5% or more, since it has few of the long waves on which they rest.", "The sums over the modes are given whether or not the crystal survives to each temperature, and leave out anharmonicity and thermal expansion.", "An instability between the calculated wavevectors could be missed, as could a weak one to a uniform strain.", "The Debye temperature is that of a Debye spectrum with the same mean frequency, and can lie far from the usual one, which rests on the sound waves.", "The dispersion's lines are in the reciprocal axes of the conventional cell, and run from Γ up to the wave that doubles the primitive cell. A point with * is interpolated, which is least sure for the lowest branches, and can make a real mode imaginary. At ζ = 0 the longitudinal modes have their shift for that direction. On a superlattice under 10 Å across, a low mode with * can be off by half or more, as one was in our test of HfVGe.", "Wavevectors q are in the reciprocal axes of the conventional cell.", "The vibrations are calculated without spin–orbit coupling, which can shift them with such heavy atoms.", "The remaining notes are on the crystal's structure and ground state.", "Nearly all the compounds of Fr from which the hull is built are copies of like elements' compounds, so a missing competing phase is likelier than usual.", "The gap of a halide in r²SCAN+rVV10 is typically 25 to 35% too narrow, by our tests."], "values": {"has_imaginary_modes": false, "highest_frequency_cm-1": 218, "optical_frequencies_at_gamma_cm-1": [16, 16, 43, 48, 48, 55, 74, 76, 76, 77, 77, 103, 103, 114, 216], "frequencies_at_zone_boundary_cm-1": {"q = (0, 0, 1)": [9, 9, 12, 12, 36, 40, 43, 48, 48, 74, 74, 79, 79, 103, 103, 117, 132, 218], "q = (1/2, 1/2, 0)": [17, 19, 24, 26, 27, 35, 45, 49, 49, 76, 78, 79, 81, 85, 104, 104, 112, 207], "q = (1/2, 0, 1/2)": [23, 30, 32, 42, 43, 43, 45, 47, 57, 66, 72, 74, 78, 99, 103, 104, 113, 210]}, "dispersion_cm-1": {"(ζ, 0, 0)": {"ζ = 0": [0, 0, 0, 16, 16, 43, 48, 51, 55, 74, 76, 76, 77, 94, 103, 103, 114, 216], "ζ = 1/4*": [10, 24, 26, 30, 30, 37, 47, 51, 54, 72, 74, 76, 80, 88, 103, 104, 116, 213], "ζ = 1/2*": [23, 29, 32, 42, 43, 43, 46, 47, 57, 66, 72, 73, 79, 97, 103, 105, 113, 211], "ζ = 3/4*": [27, 28, 28, 31, 34, 36, 43, 47, 51, 71, 73, 76, 79, 103, 104, 110, 119, 214], "ζ = 1": [9, 9, 12, 12, 36, 40, 43, 48, 48, 74, 74, 79, 79, 103, 103, 117, 132, 218]}, "(ζ, ζ, 0)": {"ζ = 0": [0, 0, 0, 16, 16, 43, 48, 51, 55, 74, 76, 76, 77, 94, 103, 103, 114, 216], "ζ = 1/8*": [7, 11, 19, 26, 27, 39, 48, 52, 53, 73, 77, 77, 78, 89, 103, 103, 116, 215], "ζ = 1/4*": [15, 18, 24, 35, 36, 44, 48, 49, 54, 67, 79, 79, 79, 82, 103, 104, 116, 211], "ζ = 3/8*": [18, 21, 26, 30, 34, 38, 48, 49, 49, 69, 79, 79, 79, 86, 104, 104, 114, 208], "ζ = 1/2": [17, 19, 24, 26, 27, 35, 45, 49, 49, 76, 78, 79, 81, 85, 104, 104, 112, 207]}, "(0, 0, ζ)": {"ζ = 0": [0, 0, 0, 16, 16, 43, 48, 48, 55, 76, 76, 77, 77, 103, 103, 114, 137, 216], "ζ = 1/4*": [3, 3, 12, 16, 16, 42, 48, 48, 54, 75, 75, 77, 77, 103, 103, 115, 136, 217], "ζ = 1/2*": [5, 5, 15, 15, 23, 42, 48, 48, 51, 75, 75, 78, 78, 103, 103, 116, 135, 217], "ζ = 3/4*": [8, 8, 13, 13, 31, 41, 46, 48, 48, 74, 74, 79, 79, 103, 103, 117, 133, 218], "ζ = 1": [9, 9, 12, 12, 36, 40, 43, 48, 48, 74, 74, 79, 79, 103, 103, 117, 132, 218]}}, "density_of_states": {"bin_width_cm-1": 20, "percent_of_modes": [4, 25, 21, 20, 5, 18, 1, 0, 0, 0, 6]}, "mean_frequency_cm-1": 70, "mean_frequency_by_element_cm-1": {"Fr": 40, "Br": 84}, "debye_temperature_of_the_mean_frequency_K": 134, "widest_gap_cm-1": 70, "branch_groups": [{"branches": 9, "range_cm-1": [0, 57], "kinetic_energy_percent": {"Fr": 57, "Br": 43}}, {"branches": 8, "range_cm-1": [66, 137], "kinetic_energy_percent": {"Br": 90, "Fr": 10}}, {"branches": 1, "range_cm-1": [207, 218], "kinetic_energy_percent": {"Br": 100}}], "zero_point_energy_meV_per_atom": 13.0, "vibrational_free_energy_meV_per_atom": {"50 K": 9, "100 K": -3, "200 K": -45, "298 K": -99, "600 K": -308, "1000 K": -645}, "vibrational_entropy_J_per_K_mol_atoms": {"50 K": 16.9, "100 K": 31.1, "200 K": 47.4, "298 K": 57.2, "600 K": 74.5, "1000 K": 87.2}, "isochoric_heat_capacity_J_per_K_mol_atoms": {"50 K": 18.0, "100 K": 22.5, "200 K": 24.2, "298 K": 24.6, "600 K": 24.9, "1000 K": 24.9}, "isochoric_specific_heat_at_298_K_J_per_g_K": 0.193, "mean_on_site_force_constant_N_per_m": {"Fr": 27, "Br": 44}, "rms_displacement_along_one_axis_at_298_K_Å": {"Fr": 0.199, "Br": 0.202}, "rms_displacement_along_one_axis_at_0_K_Å": {"Fr": 0.048, "Br": 0.06}, "rms_displacement_by_axis_at_298_K_Å": {"Fr": {"c": 0.212, "perpendicular to c": 0.192}, "Br": {"c": 0.195, "perpendicular to c": 0.206}}}, "structure": {"cell": {"a": 4.938, "c": 21.842}, "sites": [["Fr", "4e", 0, 0, 0.1422], ["Br", "4e", 0, 0, 0.3089], ["Br", "4e", 0, 0, 0.4427]], "relaxed_in": "r²SCAN+rVV10", "starting_structure": "a guess, made by putting other elements into another crystal's structure, with its cell estimated from like compounds, by learned potentials and a fit to DFT's volumes"}, "ground_state": {"method": "r²SCAN+rVV10", "program": "dft", "energy_above_hull_meV_per_atom": 30, "magnetic_order": "none"}, "notes_on_the_results": {"notes": ["The optical frequencies at Γ are without the shift of the longitudinal modes, which takes none above the highest.", "The zone's boundary is listed only where a wave doubles the cell. The softest mode there has 67% of its kinetic energy on Fr and 33% on Br, and moves the atoms mostly perpendicular to c.", "The remaining notes are on the crystal's structure and ground state.", "The crystal's relaxation began in space group P-1 with 6 atoms in the primitive cell, and ended within 0.03 Å of the higher symmetry of space group I4/mmm."]}, "run_times": {"this_property": ["r²SCAN+rVV10 single point (6 atoms, 200 k-points): 67 s on 4 vCPUs (AMD EPYC).", "r²SCAN+rVV10 single point, 18 runs: from 42 s (6 atoms, 200 k-points) to 3.4 min (12 atoms, 100 k-points) on 16 vCPUs, summing to 30 min.", "r²SCAN DFPT permittivity and Born charges with their ground state (6 atoms, 60 k-points, 120-point k-mesh for the field's response in a reduced basis, 840-point k-mesh for the sum of the electric susceptibility): 95 s on 16 vCPUs (AMD EPYC).", "phonopy, phonon spectrum and thermal properties from given force constants (6 atoms): 2 s on 4 vCPUs (AMD EPYC).", "phonopy, phonon density of states from given force constants (6 atoms): 2 s on 4 vCPUs (AMD EPYC).", "phonopy, phonon dispersion from given force constants (6 atoms): 2 s on 4 vCPUs (AMD EPYC).", "Together these used 8.5 vCPU-hours."]}}